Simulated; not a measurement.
{"formula": "ScH2Br", "space_group": "R-3m", "property": "band gap", "method": {"name": "HSE06, without phonons or spin–orbit coupling, but for the values that name the coupling", "program": "dft", "known_error": "In our tests on 27 semiconductors to which it gave under 1 eV, HSE06 missed the measured gap by 0.2 eV on average."}, "notes": ["HSE06's band edges were sought on its k-mesh, at points where the ground state's bands lie at or near their edges, and where its own levels pointed to a narrower gap. So a place that symmetry doesn't fix is usually taken from those bands, and is only rough.", "Coordinates of k are in the reciprocal axes of the conventional cell."], "structure": {"cell": {"a": 3.489, "c": 29.875}, "sites": [["Sc", "6c", 0, 0, 0.1173], ["H", "6c", 0, 0, 0.1855], ["H", "6c", 0, 0, 0.4566], ["Br", "6c", 0, 0, 0.2784]], "relaxed_in": "r²SCAN+rVV10", "starting_structure": "a guess, made by putting other elements into another crystal's structure, and relaxing or resizing it with learned potentials"}, "values": {"band_gap_eV": 0.88, "gap_type": "indirect", "valence_top_at": "Γ", "conduction_bottom_at": "near k = (0.11, 0.11, 0)", "least_direct_gap_eV": 1.1, "least_direct_gap_at": "Γ", "band_gap_with_spin_orbit_eV": 0.88}, "ground_state": {"method": "r²SCAN+rVV10", "program": "dft", "energy_above_hull_meV_per_atom": 0, "band_gap_eV": 0.42, "magnetic_order": "none"}, "notes_on_the_results": {"notes": ["Spin–orbit coupling doesn't change the gap in r²SCAN on this structure, and so is taken not to change HSE06's."]}, "run_times": {"this_property": ["HSE06 single point with band energies (8 atoms, 169 k-points, bands at 3 k-points): 13 s on 16 vCPUs (AMD EPYC).", "r²SCAN single point, 2 runs (8 atoms): 4 s (100 k-points) and 6 s (432 k-points) on 4 vCPUs (AMD EPYC).", "r²SCAN single point with band energies, 2 runs (8 atoms, 338 k-points): 6 s (bands at 17 k-points) and 9 s (bands at 145 k-points) on 4 vCPUs (AMD EPYC).", "r²SCAN+SOC single point with band energies (8 atoms, 169 k-points, with a search for the band edges over many further k-points): 9 s on 16 vCPUs (AMD EPYC).", "Together these used 7.5 vCPU-minutes.", "Of these, the runs added for a study of the band edges with spin–orbit coupling (methods run: r²SCAN, r²SCAN+SOC) used 4.1 vCPU-minutes.", "A calculation may also rest on runs that weren't added for it."]}}